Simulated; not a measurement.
{"subject": "The ideal tensile strength of the (10-11)[1-210] symmetric tilt boundary of Ti (hcp), with Cd in place of Ti", "series": ["Tensile strength of the (10-11)[1-210] symmetric tilt boundary of Ti (hcp) with guests, at 3.2 atoms per nm²", "Tensile strength of grain boundaries of Ti (hcp) with Cd"], "method": "Plane-wave PAW DFT in VASP 6.6.1 (our patched build, which its runs name), at 0 K, without vibrations or spin–orbit coupling. A periodic bicrystal is stretched along its boundaries' normal, with its width held at the bulk's and no shear strain, and its atoms are relaxed at each step. The strength is the highest normal stress on that path. r²SCAN, PBEsol and RPBE each have a path of their own, on their own lattice and with their own random shaking. The cell is too small for a crack or a dislocation to start locally, so this is an ideal strength, far above a real one. The cell has 48 sites, is 5.5 Å across at its narrowest, and has two equivalent boundaries about 13 Å apart. Their starting form was proposed by a search on potentials, relaxed by DFT in our DFT code, and scaled to VASP's lattice. Strains count from that clean cell's height. Each boundary has one Cd atom for every 0.31 nm², started at the site that was lowest for it in a wider cell, though another may be lower at this coverage. Whether so much would gather there isn't tested. A large guest's path starts compressed, and that of a small one on a site may start stretched. The clean boundary is pulled in the same cell, which may be wider than its smallest repeat, and so weaker. The steps are of 3% strain, until the stress has fallen by a fifth, or for three steps after its highest. A bicrystal goes on past such a fall while it has slid more than it has opened, and for up to six steps after its highest while its stress is rising again. Two more, of 1.5% and 0.75%, then start from the highest point so far, and from any earlier peak that it fell a fifth from. Each step's start is shaken by 0.02 Å, and relaxed without symmetry, by an optimiser of ours, to 0.008 eV/Å, or until its stress is 30% under the highest. So a stress that is marked as not fully relaxed shows only where we stopped, and might have fallen to nothing. No test for saddles follows, and the highest point usually lies slightly past an instability. The datasets are Cd and Ti_sv, the cutoff is 450 eV, and the Gaussian smearing is 0.15 eV. The bicrystal's mesh is 5×5×1. Stresses are corrected for the basis's own (Pulay) stress, which was found from the bulk's energies, and is +0.5 GPa in r²SCAN. The k-points that are listed for the lattice's runs are counted before the crystal's symmetry reduced them. The paths have no spin. r²SCAN's highest point is also solved from a start with parallel moments on its transition metals, though a rough first run in PBEsol can remove weak ones.", "known_errors": "In our tests, other shaking and a finer k-mesh changed 15 strengths of six boundaries by a median 2%, but one by over 10% (Cu with Bi), and moved Cu's stresses before the peak by up to 9% of its strength, and Al's by about 5%. Merely rerunning an Ir boundary that rearranges changed its strength by up to 12%. Doubling the cell's narrow side lowered the strength of Mo's Σ5 (310) by 11%, and made the Σ3 (111) of Mo and W give way sooner too, but didn't change that of NiAl's Σ5 (310). A second code, our DFT code, with the unstretched cell's height and shear relaxed, gave seven r²SCAN strengths from 5% lower to 0.5% higher. ", "lab_check": "This sort passed its lab check, of the sign of a guest's effect in metals, but with no margin. By the median of two or three boundaries, r²SCAN had the right sign for 36 of 37 pairs of guest and metal that mechanical tests find embrittled, and for 4 of 6 that they find strengthened. Three of those six changes are within 2% of zero, and it wrongly has Th weaken Ir by about 30%. Two more pairs had too few values. Most of the measurements are loose, and the strengths' sizes are unchecked.", "doubts": ["Some of these results are doubtful; see the notes after them."], "the_clean_boundary": {"strain_percent_and_stress_GPa": {"r²SCAN": [[0.0, 0.0], [3.0, 5.1], [6.0, 9.7], [9.0, 13.5], [12.0, 14.1], [15.0, 15.9], [18.0, 17.7], [21.0, 18.9], [24.0, 17.1], [27.0, 18.0], [30.0, 18.9], [33.0, 19.6], [36.0, 19.8], [36.75, 16.5], [37.5, 16.7], [39.0, 16.9], [42.0, 17.2], [45.0, 13.6, "not fully relaxed"]], "PBEsol": [[0.0, 0.2], [3.0, 5.2], [6.0, 9.5], [9.0, 13.1], [12.0, 16.0], [15.0, 15.6], [18.0, 17.2], [21.0, 15.5], [24.0, 17.2], [27.0, 18.8], [30.0, 20.1], [33.0, 21.1], [33.75, 21.0], [34.5, 14.0, "not fully relaxed"], [36.0, 14.1, "not fully relaxed"]], "RPBE": [[0.0, 0.0], [3.0, 4.6], [6.0, 8.6], [9.0, 11.7], [12.0, 13.8], [15.0, 13.6], [18.0, 15.1], [21.0, 16.0], [24.0, 14.7], [27.0, 15.5], [30.0, 16.2], [33.0, 16.6], [33.75, 16.5], [34.5, 16.5], [36.0, 14.1], [39.0, 14.6], [42.0, 14.9], [45.0, 11.5, "not fully relaxed"]]}, "last_stress_before_it_first_gave_way_GPa": {"r²SCAN": 18.9, "PBEsol": 16.0, "RPBE": 13.8}, "strength_GPa": {"r²SCAN": 19.8, "PBEsol": 21.1, "RPBE": 16.6}, "r²SCAN_at_the_highest_stress": {"mean_sideways_stress_GPa": 14.8, "shear_stress_on_the_plane_GPa": 0.0}, "r²SCAN_structures": {"most_stretched_bond": {"atoms": "Ti–Ti", "length_A": {"at_0_percent": 2.88, "at_the_highest_stress": 5.81}, "its_nearer_atom_from_a_boundary_A": 4.7}, "roomiest_hole": {"at_0_percent": {"radius_to_the_nearest_nucleus_A": 2.0, "that_atom's_first_distance_from_a_boundary_A": 5}, "at_the_highest_stress": {"radius_to_the_nearest_nucleus_A": 2.4, "that_atom's_first_distance_from_a_boundary_A": 4}, "at_45_percent_not_fully_relaxed": {"radius_to_the_nearest_nucleus_A": 3.2, "that_atom's_first_distance_from_a_boundary_A": 2}}, "largest_sideways_slip_between_neighbours_A": {"at_the_highest_stress": 1.5, "at_45_percent_not_fully_relaxed": 2.8}}}, "the_boundary_with_Cd": {"strain_percent_and_stress_GPa": {"r²SCAN": [[0.0, -0.5], [3.0, 4.6], [6.0, 9.1], [9.0, 12.9], [12.0, 15.3], [15.0, 16.0], [18.0, 17.4], [21.0, 18.0], [21.75, 18.2], [22.5, 12.1, "not fully relaxed"], [24.0, 12.4, "not fully relaxed"]], "PBEsol": [[0.0, -0.4], [3.0, 4.4], [6.0, 8.8], [9.0, 12.4], [12.0, 15.2], [15.0, 15.8], [18.0, 17.2], [21.0, 17.8], [21.75, 12.0, "not fully relaxed"], [22.5, 11.8, "not fully relaxed"], [24.0, 11.7, "not fully relaxed"]], "RPBE": [[0.0, -0.7], [3.0, 3.8], [6.0, 7.8], [9.0, 11.0], [12.0, 13.4], [15.0, 13.6], [18.0, 14.7], [18.75, 14.9], [19.5, 10.2, "not fully relaxed"], [21.0, 9.5, "not fully relaxed"]]}, "strength_GPa": {"r²SCAN": 18.2, "PBEsol": 17.8, "RPBE": 14.9}, "r²SCAN_at_the_highest_stress": {"mean_sideways_stress_GPa": 11.4, "shear_stress_on_the_plane_GPa": 0.2}, "r²SCAN_structures": {"most_stretched_bond": {"atoms": "Ti–Ti", "length_A": {"at_0_percent": 2.84, "at_the_highest_stress": 4.41}, "its_nearer_atom_from_a_boundary_A": 2.5}, "roomiest_hole": {"at_0_percent": {"radius_to_the_nearest_nucleus_A": 2.0, "that_atom's_first_distance_from_a_boundary_A": 2}, "at_the_highest_stress": {"radius_to_the_nearest_nucleus_A": 2.3, "that_atom's_first_distance_from_a_boundary_A": 2}, "at_24_percent_not_fully_relaxed": {"radius_to_the_nearest_nucleus_A": 3.0, "that_atom's_first_distance_from_a_boundary_A": 4}}, "largest_sideways_slip_between_neighbours_A": {"at_the_highest_stress": 0.8, "at_24_percent_not_fully_relaxed": 1.9}}}, "result": {"strength_GPa": {"r²SCAN": 18.2, "PBEsol": 17.8, "RPBE": 14.9}, "change_from_the_clean_boundary_percent": {"r²SCAN": -8.1, "PBEsol": -15.6, "RPBE": -10.5}, "agreement": "The methods span 18% of the highest strength. In PBEsol and RPBE it's weaker than the clean boundary. In r²SCAN it's within 10% of the clean boundary, which is too close to tell. In r²SCAN, PBEsol and RPBE a boundary rearranged before its highest stress, so that comparison is less sure."}, "structure": {"about": "The bicrystal at its highest stress, relaxed in r²SCAN, in Cartesian Å. Its boundaries began near 0.5 and 0.0 of its height.", "cell": [[5.88, 0.0, 0.0], [1.47, 5.297, 0.0], [0.0, 0.0, 32.847]], "atoms": ["Ti 1.15 3.10 -0.32", "Ti 1.03 0.19 32.33", "Ti 6.01 4.46 3.16", "Ti 1.62 2.59 5.96", "Ti 6.14 0.20 5.61", "Ti 6.22 3.87 8.55", "Ti 1.79 1.41 8.66", "Ti 1.80 5.00 10.99", "Ti 6.19 2.59 11.24", "Ti 1.89 0.88 14.15", "Ti 5.99 2.24 16.67", "Ti 5.87 5.16 16.14", "Ti 1.55 3.84 19.05", "Ti 1.47 1.00 19.58", "Ti 5.84 2.68 22.10", "Ti 1.37 5.09 21.84", "Ti 1.34 1.44 24.83", "Ti 5.68 3.89 24.86", "Ti 5.70 0.28 27.13", "Ti 1.20 2.71 27.46", "Ti 5.60 4.43 30.34", "Ti 5.53 1.60 29.84", "Ti 4.09 3.02 -0.53", "Ti 3.84 0.16 33.25", "Ti 2.76 1.36 3.12", "Ti 3.27 4.15 2.17", "Ti 4.57 2.57 5.25", "Ti 3.24 0.16 5.82", "Ti 3.22 3.86 8.01", "Ti 4.77 1.40 8.03", "Ti 4.78 5.10 10.87", "Ti 3.34 2.69 10.79", "Ti 4.69 0.89 13.33", "Ti 4.60 3.74 13.56", "Ti 3.06 2.25 16.53", "Ti 3.04 5.16 16.93", "Ti 4.48 3.81 19.40", "Ti 4.43 0.98 18.91", "Ti 2.91 2.66 21.73", "Ti 4.28 5.09 22.08", "Ti 4.29 1.46 24.32", "Ti 2.75 3.92 24.38", "Ti 2.72 0.26 27.31", "Ti 4.13 2.67 27.05", "Ti 2.63 4.34 29.64", "Ti 2.52 1.51 30.11", "Cd 1.67 3.71 14.07", "Cd 5.69 1.70 2.18"]}, "notes_on_the_results": {"doubts": ["In r²SCAN, the boundary with Cd didn't converge from its second start of the spins.", "In r²SCAN, PBEsol and RPBE, the clean boundary gave way in part before its highest stress, so that is a rearranged structure's, and may depend much on the steps and the shaking."]}, "run_times": ["r²SCAN stresses of the perfect crystal, for its lattice, in VASP (2 atoms): 201 s on 16 vCPUs (AMD EPYC).", "PBEsol stresses of the perfect crystal, for its lattice, in VASP (2 atoms): 135 s on 16 vCPUs (AMD EPYC).", "RPBE stresses of the perfect crystal, for its lattice, in VASP (2 atoms): 91 s on 16 vCPUs (AMD EPYC).", "r²SCAN relaxation in VASP, 29 runs (48 atoms): 1,461 to 17,489 s each on 32 vCPUs (AMD EPYC, Intel Xeon).", "r²SCAN single point from other starting moments in VASP, 2 runs (48 atoms): 5,478 to 21,072 s each on 32 vCPUs (AMD EPYC).", "PBEsol relaxation in VASP, 26 runs (48 atoms): 812 to 10,313 s each on 32 vCPUs (AMD EPYC, Intel Xeon).", "RPBE relaxation in VASP, 28 runs (48 atoms): 849 to 13,005 s each on 32 vCPUs (AMD EPYC, Intel Xeon)."]}